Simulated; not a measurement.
{"formula": "Ta3CoGa2C", "space_group": "Fd-3m", "property": "plasma frequency and Fermi velocity", "method": {"name": "r²SCAN", "program": "The DFT code and BoltzTraP2 26.3.1", "known_error": "In our tests on 28 metals, its plasma frequencies missed the measured ones by 13% in the median and were mostly too high, most of all in the magnets Fe and FeSn, at 1.7 and 2.6 times the measured."}, "notes": ["BoltzTraP2 interpolated the bands from 280 irreducible k-points. The sums over the Fermi surface are at 300 K, without spin–orbit coupling, averaged over magnetic domains. The plasma frequency is Drude's, unscreened. All electrons are taken to have one mean free path λ, which isn't calculated. Correlations that make electrons heavier are left out.", "These are the figures of the magnetic order that is given, and can change much with that order."], "caution": "The crystal's structure or ground state is in some doubt; see the notes after the results.", "structure": {"origin_choice": 2, "cell": {"a": 11.503}, "sites": [["Ta", "48f", 0.4349, 0.125, 0.125], ["Co", "16c", 0, 0, 0], ["Ga", "32e", 0.2079, 0.2079, 0.2079], ["C", "16d", 0.5, 0.5, 0.5]], "relaxed_in": "r²SCAN", "starting_structure": "a guess, made by putting other elements into another crystal's structure, and relaxing or resizing it with learned potentials"}, "values": {"plasma_frequency_eV": 2.32, "rms_fermi_velocity_1e5_m_per_s": 2.83, "resistivity_times_mean_free_path_1e-16_ohm_m2": 28.2}, "ground_state": {"method": "r²SCAN", "program": "dft", "energy_above_hull_meV_per_atom": 0, "magnetic_order": "antiferromagnetic", "kind_of_order_is_decided_in_this_method": false}, "notes_on_the_results": {"notes": ["On their own k-mesh, these sums have 0.35 states per eV and atom at the Fermi level.", "The remaining notes are on the crystal's structure and ground state.", "The magnetic order is undecided, since the lowest states are too close to rank with confidence. Only some starts reach its moments, and DFT often gives such a metal moments that the real one lacks, so this one's may not be real."]}, "run_times": {"this_property": ["r²SCAN single point with band energies, 5 runs (28 atoms, 6×6×6 k-mesh, spin-polarised): from 1.7 min (bands at 46 k-points) to 6.2 min (bands at 320 k-points) on 16 vCPUs (Intel Xeon), summing to 19 min.", "BoltzTraP2, band interpolation and Boltzmann transport, 3 runs (28 atoms, 20 bands): from 4 s (280 irreducible k-points) to 5 s (95 irreducible k-points) on 4 vCPUs (Intel Xeon), summing to 14 s.", "Together these used 5.2 vCPU-hours."]}}